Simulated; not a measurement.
{"formula": "Sc5Ge3C", "space_group": "P6_3/mcm", "property": "plasma frequency and Fermi velocity", "method": {"name": "r²SCAN", "program": "The DFT code and BoltzTraP2 26.3.1", "known_error": "In our tests on 28 metals, its plasma frequencies missed the measured ones by 13% in the median and were mostly too high, most of all in the magnets Fe and FeSn, at 1.7 and 2.6 times the measured."}, "notes": ["These are the figures of the magnetic order that is given, and can change much with that order."], "caution": "Some of these results are doubtful; see the notes after them.", "values": {"plasma_frequency_eV": null, "rms_fermi_velocity_1e5_m_per_s": null, "resistivity_times_mean_free_path_1e-16_ohm_m2": null, "spin_polarisation_of_current_percent": null}, "structure": {"cell": {"a": 7.959, "c": 5.944}, "sites": [["Sc", "4d", "1/3", "2/3", 0], ["Sc", "6g", 0.2183, 0, 0.25], ["Ge", "6g", 0.5904, 0, 0.25], ["C", "2b", 0, 0, 0]], "relaxed_in": "r²SCAN", "starting_structure": "a guess, made by putting other elements into another crystal's structure, and relaxing or resizing it with learned potentials"}, "ground_state": {"method": "r²SCAN", "program": "dft", "energy_above_hull_meV_per_atom": 4, "magnetic_order": "ferromagnetic", "kind_of_order_is_decided_in_this_method": false}, "notes_on_the_results": {"notes": ["The sums over the Fermi surface are at 300 K, without spin–orbit coupling. The plasma frequency is Drude's, unscreened. All electrons are taken to have one mean free path λ, which isn't calculated. Correlations that make electrons heavier are left out. The figures below failed a check, so they are only a guide, and aren't given as values.", "The plasma frequency is 1.53 eV in the ab plane and 3.26 along c, with a root mean square of 2.26. The root-mean-square velocity is 2.38 × 10⁵ m/s.", "The resistivity times λ is 42.4 × 10⁻¹⁶ Ω m² in the ab plane and 14.1 along c, with a harmonic mean of 25.4.", "The mean plasma frequency is 1.54 eV for the majority spin and 1.66 eV for the minority spin, which add in squares. In these sums the two spins have 0.34 and 0.28 states per eV and atom, with root-mean-square velocities of 2.19 and 2.58 × 10⁵ m/s. With one relaxation time, the current's spin polarisation is 7%, in favour of the minority spin.", "These figures fail our check of the slopes at some points, where the interpolated ones are about 7% too shallow.", "The remaining notes are on the crystal's structure and ground state.", "The magnetic order is undecided, since the lowest states are too close to rank with confidence. DFT often gives a metal weak moments that the real one lacks, so this one's may not be real."]}, "run_times": {"this_property": ["r²SCAN single point with band energies, 45 runs (18 atoms, 441 k-points, spin-polarised): from 35 s (bands at 35 k-points) to 2.3 min (bands at 736 k-points) on 16 vCPUs (AMD EPYC), summing to 73 min.", "BoltzTraP2, band interpolation and Boltzmann transport, 6 runs (18 atoms, 16 bands): from 2 s (35 irreducible k-points) to 71 s (2,484 irreducible k-points) on 4 vCPUs (AMD EPYC), summing to 98 s.", "BoltzTraP2, band interpolation and Boltzmann transport, 2 runs (18 atoms, 16 bands): 5.2 min (6,656 irreducible k-points) and 28 min (13,981 irreducible k-points) on 32 vCPUs (AMD EPYC).", "Together these used 37 vCPU-hours."]}}